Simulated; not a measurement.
{"property": "ideal tensile strength", "host": "W", "host_structure": "bcc", "load": "tension along [1 0 0]", "guest": "Ni on 1 of 16 W sites", "cell": "W15Ni", "series": ["The ideal strength of bcc W in tension along [1 0 0], with a guest on 1 of 16 W sites", "The ideal strength of bcc W in tension along [1 0 0], by its share of Ni on W sites"], "definition": "The crystal is stretched along [1 0 0], which is z, with its atoms and the other five stresses relaxed. The x axis is along [0 1 0]. The guests form an ordered, neutral superlattice, whether or not so much would dissolve. Its planes of guests can set the peak, so a random solution's strength may be quite different. The ideal strength is the first peak of the true stress against the engineering strain, along a path that keeps the cell's periodicity and the symmetry that the load leaves. It is an upper bound for a crystal with no defects, and real ones usually fail far below it.", "method": "r²SCAN, PBEsol and RPBE each relaxed the crystal and followed its own path, in VASP 6.6.1 (a patched build), in a cell of 16 atoms with 432 k-points and Methfessel–Paxton smearing of 0.2 eV. All values are from plane waves to 600 eV and the PAW datasets W_sv_GW and Ni_sv_GW. Stresses were corrected for the basis's Pulay stress. An optimiser of ours relaxed whatever the load's symmetry leaves free, until what was left should change the stress by about 1% or 0.02 GPa, though a point, even the peak, can be some 6% high where the crystal is about to give way. The highest point was then nudged, within that symmetry, and relaxed again more tightly. A fall of under 2% or 0.12 GPa isn't counted as a peak. The peak is the highest calculated point, so its strain can be off by half a step, and its stress can be about 2% low. The runs had no spin, and at the highest stress a start from parallel moments found no lower state. With no load, the cell was also relaxed from a shake, which found nothing over 0.015 eV lower. The pure host's path, on its own usual k-mesh, was tested near its highest stress, and further back if it was unstable there. The test took the phonons by finite displacements (Phonopy), at the 32 wavevectors of a supercell of 32 atoms with 216 k-points, and long waves in every direction from the elastic constants under that stress. It misses instabilities at other wavevectors, and any that has healed by that strain. Wavevectors are in the conventional cell's reciprocal vectors. There is no spin–orbit coupling, zero-point motion or temperature.", "known_errors": "Values of this sort haven't been checked against measurements. In a sample of cases, a finer k-mesh with less smearing moved most peaks by under 1%, but several metals' by up to 7%. Where a curve pauses, the mesh can also decide whether that pause counts as the first peak, and so change the value severalfold. Single points in a second code, our DFT code, on the same structures gave most peak stresses within 2%, and all over 1 GPa within 6%. A metal's first slope is less certain than its peak. In tests of a metal with a guest, the finer mesh moved changes from the pure host of under 20% by up to 2 percentage points, so a smaller change means little.", "peak_stress_GPa": {"r2SCAN": 26.2, "PBEsol": 23.6, "RPBE": 22.0}, "agreement": "The methods span 4.2 GPa, or 18% of their mean size.", "strain_at_the_peak_percent": {"r2SCAN": 13.5, "PBEsol": 12.5, "RPBE": 12.5}, "how_the_path_ends": {"r2SCAN, PBEsol and RPBE": "The stress passes through a smooth peak."}, "earlier_instability": "Whether a distortion that the path forbids sets in earlier wasn't tested. In r²SCAN, in the pure host, no tested phonon or long wave is clearly unstable at a strain of 12.5%, where the stress is 96% of its highest.", "pure_host_peak_stress_on_the_same_k_points_GPa": {"r2SCAN": 32.3, "PBEsol": 29.8, "RPBE": 27.4}, "change_from_the_pure_host_percent": {"r2SCAN": -18.8, "PBEsol": -20.8, "RPBE": -19.8}, "agreement_on_the_change": "The methods agree on the sign. They span 2 percentage points, or 10% of their mean size.", "unstrained_crystal": {"space_group": "Pm-3m (221)", "conventional_cell_to_which_the_indices_refer_as_a_mean_over_the_supercell": {"r2SCAN": {"a_ang": 3.15}, "PBEsol": {"a_ang": 3.137}, "RPBE": {"a_ang": 3.18}}, "volume_that_the_guest_adds_good_to_about_1_r2SCAN_ang3": -4.0, "structure_r2SCAN": {"cell_ang": [[0.0, 6.3, 0.0], [6.3, 0.0, 0.0], [0.0, 0.0, -6.3]], "atoms_ang": ["W 1.570 4.730 -4.730", "W 4.730 1.570 -4.730", "W 0.000 0.000 -3.150", "W 1.570 1.570 -1.570", "W 3.150 0.000 0.000", "W 0.000 3.150 0.000", "W 1.570 1.570 -4.730", "W 3.150 3.150 -3.150", "W 4.730 1.570 -1.570", "W 1.570 4.730 -1.570", "W 3.150 3.150 0.000", "W 4.730 4.730 -4.730", "W 0.000 3.150 -3.150", "W 3.150 0.000 -3.150", "W 4.730 4.730 -1.570", "Ni 0.000 0.000 0.000"]}}, "path_r2SCAN": {"columns": ["strain_percent", "stress_GPa", "energy_meV_per_atom", "volume_change_percent", "strain_along_x_percent", "strain_along_y_percent", "the_W–W_bond_that_stretches_most_ang"], "rows": ["0.0 | 0.01 | 0.0 | 0.0 | 0.0 | 0.0 | 3.139", "1.0 | 3.62 | 1.8 | 0.4 | -0.3 | -0.3 | 3.172", "2.5 | 8.6 | 10.6 | 1.0 | -0.7 | -0.7 | 3.222", "5.0 | 15.9 | 40.2 | 2.0 | -1.5 | -1.5 | 3.306", "7.5 | 21.5 | 84.6 | 2.8 | -2.2 | -2.2 | 3.393", "10.0 | 24.7 | 138.6 | 3.5 | -3.0 | -3.0 | 3.481", "12.5 | 26.1 | 196.3 | 3.9 | -3.9 | -3.9 | 3.564", "13.5 | 26.2 | 219.8 | 4.0 | -4.3 | -4.3 | 3.584", "15.0 | 25.9 | 254.6 | 4.1 | -4.9 | -4.9 | 3.613", "17.5 | 24.0 | 309.4 | 4.0 | -5.9 | -5.9 | 3.655"]}, "path_PBEsol_strain_percent_and_stress_GPa": "0.0 0.0; 1.0 3.52; 2.5 8.36; 5.0 15.2; 7.5 20.6; 10.0 23.2; 12.5 23.6; 13.8 23.4; 15.0 22.7", "path_RPBE_strain_percent_and_stress_GPa": "0.0 0.0; 1.0 3.18; 2.5 7.56; 5.0 13.8; 7.5 18.7; 10.0 21.2; 12.5 22.0; 15.0 21.4", "at_the_highest_stress_r2SCAN": {"space_group": "P4/mmm (123)", "stresses_xx_yy_zz_yz_xz_xy_GPa_tension_positive": [0.0, 0.0, 26.2, 0.0, 0.0, 0.0], "bonds_in_the_cell_with_their_lengths_unstrained_and_here_ang": ["4 W–W: 3.14 to 3.58", "2 W–Ni: 3.15 to 3.58", "6 W–W: 3.15 to 3.58", "4 W–W: 3.16 to 3.57", "16 W–W: 2.72 to 2.79", "8 W–W: 2.73 to 2.80", "8 W–W: 2.74 to 2.80", "4 more sets", "12 W–W: 3.15 to 3.02", "4 W–Ni: 3.15 to 3.02", "8 W–W: 3.14 to 2.98"], "structure": {"cell_ang": [[0.0, 6.031, 0.0], [6.031, 0.0, 0.0], [0.0, 0.0, -7.151]], "atoms_ang": ["W 1.492 4.539 -5.359", "W 4.539 1.492 -5.359", "W 0.000 0.000 -3.575", "W 1.492 1.492 -1.792", "W 3.016 0.000 0.000", "W 0.000 3.016 0.000", "W 1.492 1.492 -5.359", "W 3.016 3.016 -3.575", "W 4.539 1.492 -1.792", "W 1.492 4.539 -1.792", "W 3.016 3.016 0.000", "W 4.539 4.539 -5.359", "W 0.000 3.016 -3.575", "W 3.016 0.000 -3.575", "W 4.539 4.539 -1.792", "Ni 0.000 0.000 0.000"]}}, "run_times": ["r²SCAN relaxation of the crystal, in VASP, 2 runs (1 atoms): 32 to 237 s each on 16 vCPUs (AMD EPYC).", "r²SCAN relaxations of the crystal with its guest, in VASP (16 atoms): 4,326 s on 32 vCPUs (Intel Xeon).", "r²SCAN relaxations along the path, in VASP, 9 runs (16 atoms): 1,283 to 3,547 s each on 32 vCPUs (AMD EPYC, Intel Xeon).", "r²SCAN relaxations along the path, in VASP, 2 runs (1 atoms): 268 to 558 s each on 16 vCPUs (AMD EPYC, Intel Xeon).", "r²SCAN phonons and stiffness of the unstrained crystal, in VASP (32 atoms): 3,227 s on 32 vCPUs (AMD EPYC).", "r²SCAN phonons and stiffness of the strained crystal, in VASP (32 atoms): 3,021 s on 32 vCPUs (AMD EPYC).", "r²SCAN single point at the peak, and a trial of moments, in VASP (16 atoms): 3,778 s on 32 vCPUs (AMD EPYC).", "PBEsol relaxation of the crystal, in VASP (16 atoms): 976 s on 32 vCPUs (AMD EPYC).", "PBEsol relaxations along the path, in VASP, 5 runs (16 atoms): 1,309 to 2,067 s each on 32 vCPUs (AMD EPYC).", "PBEsol relaxation of the crystal, in VASP (1 atoms): 34 s on 16 vCPUs (Intel Xeon).", "PBEsol relaxations along the path, in VASP (1 atoms): 265 s on 16 vCPUs (AMD EPYC).", "RPBE relaxation of the crystal, in VASP (16 atoms): 1,247 s on 32 vCPUs (Intel Xeon).", "RPBE relaxations along the path, in VASP, 5 runs (16 atoms): 1,303 to 1,677 s each on 32 vCPUs (AMD EPYC).", "RPBE relaxation of the crystal, in VASP (1 atoms): 74 s on 16 vCPUs (AMD EPYC).", "RPBE relaxations along the path, in VASP (1 atoms): 141 s on 16 vCPUs (Intel Xeon)."]}